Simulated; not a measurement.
{"property": "how strain changes a point defect's energies", "host": "wurtzite AlN", "formula": "AlN", "defect": "Ga on a site of Al paired with an interstitial N", "symbol": "Ga_Al–N_i", "method": "Plane-wave PAW DFT, in a supercell of 300 sites with one k-point at Γ, Gaussian smearing of 0.01 eV and no symmetry, at 0 K and without vibrations, dispersion or spin–orbit coupling. Each charge starts from its own lowest site, structure and spin, which a search of many sites, rebonded shapes and random moves had found in r²SCAN and HSE06, without strain and with an older build. HSE06 relaxed the atoms to 0.005 eV/Å without strain, and to 0.01 at each strain of the series. DD-r²SCAN and r²SCAN each moved the atoms again, without strain. Each method has its own lattice and elastic constants, and its cutoff's middle is 510 eV in HSE06, 570 eV in DD-r²SCAN and 570 eV in r²SCAN. DD-r²SCAN is a dielectric-dependent global hybrid on r²SCAN, whose 23.6% of exact exchange is the inverse of r²SCAN's optical permittivity. G₀W₀ gives only the slope of the host's gap, on r²SCAN's orbitals and lattice and among 6×6×2 k-points, and warned that its gap or screening isn't converged. Each relaxed cell was searched for lower electronic states, with an open shell's net spin held. A strained one starts from the unstrained structure and magnetic order, so another form may come lower under strain. Dipoles come from the stress less the perfect supercell's, averaged over the defect's own symmetry. Charged formation energies have Kumagai and Oba's correction, with r²SCAN's static permittivity and its slope in the strain. Their dipoles take the band edge's own slope, in place of the program's estimated offset.", "known_error": "Against measurements, and as a share of their mean size, HSE06 missed the volumes of 12 dopants in Si, Ge, GaAs and diamond by 20% on average, the pressure shifts of 16 levels in Si, Ge, GaAs and InP by 19%, and the traceless dipoles of 6 defects in Si and diamond by 26%, with every clear sign right. Most of those levels' shifts are largely the band's own. No other host was checked, and so no oxide or nitride.", "definitions": "Strain and stress are positive in tension. The conventional cell's a lies along x and its b in the plane of x and y, and tensors are listed as xx, yy, zz, yz, xz and xy. The elastic dipole is minus the formation energy's slope in the strain, with the atoms' chemical potentials fixed. The relaxation volume is that energy's slope in the pressure, where 1 Å³ is 6.24 meV/GPa. It's the crystal's change of volume at a fixed number of sites. An atom's listed neighbours are only its nearest, and may leave out bonds that are over about a tenth longer. A charged defect's values depend on where its electrons go, and have the Fermi level tied to the valence band's top unless they name the conduction band. Where a strain splits either edge, dipoles and slopes take its mean, while the series takes the highest valence state and the lowest conduction one. Under biaxial strain the crystal is a film on the named plane with a free face, and under uniaxial stress a bar along the named direction with free sides, both by linear elasticity. Slopes are for the printed orientation under each equivalent plane or direction. The series takes at each sign the one that lowers the energy most, as if the defect could turn. Each charge is oriented and turned by itself, so the difference of two charges' printed slopes needn't be a level's. The values hold only for the printed form and its copies under the host's symmetry. Any form on an unlike site or along an unlike bond (basal instead of along c, or the reverse) wasn't strained, though it can lie close in energy and have slopes of the other sign.", "notes": ["By the search it can also take the charge -3, -1 and 0, at which it wasn't strained."], "host_crystal": {"space_group": "P6_3mc", "a_b_c_Å": {"HSE06": [3.105, 3.105, 4.968], "DD-r²SCAN": [3.094, 3.094, 4.951], "r²SCAN": [3.107, 3.107, 4.979]}, "volume_per_atom_Å3": {"HSE06": 10.37, "DD-r²SCAN": 10.26, "r²SCAN": 10.41}, "bulk_modulus_GPa": {"HSE06": 212, "DD-r²SCAN": 220, "r²SCAN": 210}, "elastic_constants_in_HSE06_GPa": {"C11": 406, "C12": 140, "C13": 110, "C33": 381, "C44": 123, "C66": 133}, "band_gap_eV": {"HSE06": 5.62, "DD-r²SCAN": 6.79, "r²SCAN": 4.91}, "gap_under_pressure_meV_per_GPa": {"HSE06": 43.7, "DD-r²SCAN": 43.8, "r²SCAN": 42.1, "G₀W₀": 47.5}, "dipole_to_add_per_unit_charge_for_the_conduction_band_in_HSE06_eV": [12.2, 12.2, 4.4, 0.0, 0.0, 0.0]}, "states": [{"charge": 3, "net_spin_μB": 0, "structure_in_HSE06": {"point_group_within_0.1_Å": "1", "in_words": "One Ga has 3 N at 1.85 to 1.86 Å, and lies 0.56 Å from a site of Al, which in the perfect crystal has 4 neighbours at a mean 1.89 Å. One N lies between the sites, with 1 N at 1.10 Å. The host's other largest moves are Al by 0.85 Å, Al by 0.56 Å, Al by 0.47 Å and N by 0.41 Å.", "nearest_atoms_Å": ["Ga 0.76 0.74 0.63", "N -0.76 -0.74 -0.62", "N -1.62 -0.25 -0.14", "N 0.31 2.34 -0.19", "N 1.94 -0.45 -0.18", "N 0.31 0.48 2.42", "Al -1.24 -0.42 -2.90", "Al -1.24 -2.73 0.62", "Al -3.18 0.70 0.60"]}, "Bader_charges_and_volumes_in_HSE06": "Ga +1.61 e and 9.3 Å³; N -0.09 e and 9.7 Å³; the perfect host's Al +2.48 e and 3.7 Å³; the perfect host's N -2.48 e and 17.0 Å³", "elastic_dipole_eV": {"HSE06": [13.7, 13.3, 36.4, 0.2, -0.5, -0.4], "DD-r²SCAN": [13.9, 13.5, 36.9, 0.2, -0.5, -0.5], "r²SCAN": [13.5, 13.1, 35.8, 0.2, -0.5, -0.4]}, "relaxation_volume_Å3": {"HSE06": 16.7, "DD-r²SCAN": 16.3, "r²SCAN": 16.6}, "relaxation_volume_with_the_Fermi_level_at_the_conduction_band_Å3": {"HSE06": 37.7, "DD-r²SCAN": 37.4, "r²SCAN": 36.9}, "slopes_of_the_formation_energy": {"meV_per_%_of_biaxial_strain": {"(0 0 1)": {"HSE06": -60, "DD-r²SCAN": -65, "r²SCAN": -67}}, "meV_per_%_of_strain_under_uniaxial_stress": {"[1 0 0]": {"HSE06": -23, "DD-r²SCAN": -25, "r²SCAN": -27}, "[1 1 0]": {"HSE06": -16, "DD-r²SCAN": -16, "r²SCAN": -19}, "[0 1 0]": {"HSE06": -25, "DD-r²SCAN": -27, "r²SCAN": -27}}}}, {"charge": 2, "net_spin_μB": 1, "structure_in_HSE06": {"point_group_within_0.04_Å": "1", "in_words": "One Ga has 3 N at 1.86 to 1.87 Å, and lies 0.42 Å from a site of Al, which in the perfect crystal has 4 neighbours at a mean 1.89 Å. One N has 1 N at 1.17 Å and 1 Al at 1.95 Å, and lies 0.74 Å from a site of N, which in the perfect crystal has 4 neighbours at a mean 1.89 Å. One N has 1 N at 1.17 Å and 2 Al at 1.96 to 2.01 Å, and lies 0.50 Å from a site of N, which in the perfect crystal has 4 neighbours at a mean 1.89 Å. The host's other largest moves are Al by 0.70 Å, Al by 0.37 Å and Al by 0.34 Å. The largest moments, in μB, are 0.49 on N and 0.26 on N.", "nearest_atoms_Å": ["Ga -1.36 0.70 0.61", "N 0.49 -0.09 -0.79", "N 0.87 -0.61 0.19", "N -2.62 -0.43 -0.16", "N -1.03 2.36 -0.16", "N -1.00 0.49 2.43", "Al 0.48 -0.38 -2.72", "Al 0.56 -2.50 0.61", "Al 2.37 0.64 0.65"]}, "Bader_charges_and_volumes_in_HSE06": "Ga +1.63 e and 9.3 Å³; N -0.40 e and 10.3 Å³; N -0.71 e and 11.1 Å³", "elastic_dipole_eV": {"HSE06": [11.4, 11.1, 32.1, -0.8, 3.4, -0.7], "DD-r²SCAN": [11.5, 11.1, 32.8, -1.0, 3.7, -0.7], "r²SCAN": [11.2, 11.1, 31.8, -0.9, 3.8, -0.9]}, "relaxation_volume_Å3": {"HSE06": 14.4, "DD-r²SCAN": 14.1, "r²SCAN": 14.5}, "relaxation_volume_with_the_Fermi_level_at_the_conduction_band_Å3": {"HSE06": 28.4, "DD-r²SCAN": 28.1, "r²SCAN": 28.0}, "slopes_of_the_formation_energy": {"meV_per_%_of_biaxial_strain": {"(0 0 1)": {"HSE06": -40, "DD-r²SCAN": -40, "r²SCAN": -48}}, "meV_per_%_of_strain_under_uniaxial_stress": {"[1 0 0]": {"HSE06": -16, "DD-r²SCAN": -17, "r²SCAN": -18}, "[1 1 0]": {"HSE06": -5, "DD-r²SCAN": -5, "r²SCAN": -6}, "[0 1 0]": {"HSE06": -20, "DD-r²SCAN": -21, "r²SCAN": -27}}}}, {"charge": 1, "net_spin_μB": 2, "structure_in_HSE06": {"point_group_within_0.04_Å": "m", "in_words": "One Ga has 4 N at 1.89 to 1.96 Å, and lies 0.32 Å from a site of Al, which in the perfect crystal has 4 neighbours at a mean 1.89 Å. One N has 1 N at 1.26 Å, 1 Al at 1.90 Å and 1 Ga at 1.96 Å, and lies 0.63 Å from a site of N, which in the perfect crystal has 4 neighbours at a mean 1.89 Å. One N has 1 N at 1.26 Å and 2 Al at 1.89 Å, and lies 0.63 Å from a site of N, which in the perfect crystal has 4 neighbours at a mean 1.89 Å. The host's other largest moves are Al by 0.41 Å, Al by 0.31 Å and Al by 0.31 Å. The largest moments, in μB, are 0.76 on N and 0.71 on N.", "nearest_atoms_Å": ["Ga -1.24 0.71 0.45", "N 0.19 -0.11 -0.61", "N 1.04 -0.60 0.17", "Al 2.41 0.64 0.54", "N -2.63 -0.36 -0.22", "Al 0.65 -2.41 0.54", "N -1.00 2.46 -0.22", "N -0.95 0.55 2.33", "Al 0.52 -0.30 -2.48"]}, "Bader_charges_and_volumes_in_HSE06": "Ga +1.68 e and 8.7 Å³; N -0.78 e and 10.7 Å³; N -0.97 e and 11.3 Å³", "elastic_dipole_eV": {"HSE06": [16.2, 13.1, 23.1, -2.1, 3.6, -2.7], "DD-r²SCAN": [16.6, 13.3, 23.6, -2.2, 3.8, -2.8], "r²SCAN": [16.2, 13.0, 23.1, -2.1, 3.6, -2.7]}, "relaxation_volume_Å3": {"HSE06": 13.5, "DD-r²SCAN": 13.2, "r²SCAN": 13.6}, "relaxation_volume_with_the_Fermi_level_at_the_conduction_band_Å3": {"HSE06": 20.5, "DD-r²SCAN": 20.3, "r²SCAN": 20.3}, "slopes_of_the_formation_energy": {"meV_per_%_of_biaxial_strain": {"(0 0 1)": {"HSE06": -160, "DD-r²SCAN": -166, "r²SCAN": -164}}, "meV_per_%_of_strain_under_uniaxial_stress": {"[1 0 0], [0 1 0]": {"HSE06": -77, "DD-r²SCAN": -80, "r²SCAN": -79}, "[1 1 0]": {"HSE06": -16, "DD-r²SCAN": -17, "r²SCAN": -18}}}}], "levels": [{"transition": "(+3/+2)", "notes": ["In r²SCAN it lies outside the gap."], "above_the_valence_band_eV": {"HSE06": 0.22, "DD-r²SCAN": 0.51, "r²SCAN": -0.35}, "growth_of_its_distance_from_the_valence_band_meV_per_GPa": {"HSE06": -14, "DD-r²SCAN": -14, "r²SCAN": -13}, "growth_of_its_distance_from_the_conduction_band_meV_per_GPa": {"HSE06": 58, "DD-r²SCAN": 58, "r²SCAN": 56}}, {"transition": "(+2/+1)", "above_the_valence_band_eV": {"HSE06": 0.66, "DD-r²SCAN": 0.95, "r²SCAN": 0.09}, "growth_of_its_distance_from_the_valence_band_meV_per_GPa": {"HSE06": -6, "DD-r²SCAN": -5, "r²SCAN": -5}, "growth_of_its_distance_from_the_conduction_band_meV_per_GPa": {"HSE06": 50, "DD-r²SCAN": 49, "r²SCAN": 48}}], "agreement_of_the_methods": "Each of the defect's volumes and slopes has 3 methods. Of the 20 that aren't close to zero, they agree on every sign, and their range is a median 5% of the largest size. They agree on the order of the charges' volumes.", "series_in_HSE06": {"hydrostatic_pressure": {"volume_change_%": [-1.5, 0.0, 1.5], "pressure_GPa": [3.27, 0.0, -3.08], "band_gap_eV": [5.761, 5.623, 5.485], "charge_+3": {"change_in_formation_energy_meV": [333, 0, -327], "the_same_at_the_conduction_band_meV": [748, 0, -740], "mean_distance_from_Ga_to_its_3_nearest_N_Å": [1.849, 1.856, 1.863], "mean_distance_from_N_to_its_1_nearest_N_Å": [1.102, 1.102, 1.101]}, "charge_+2": {"change_in_formation_energy_meV": [288, 0, -283], "the_same_at_the_conduction_band_meV": [565, 0, -558], "mean_distance_from_Ga_to_its_3_nearest_N_Å": [1.855, 1.862, 1.869], "mean_distance_from_N_to_its_1_nearest_N_Å": [1.173, 1.173, 1.172]}, "charge_+1": {"change_in_formation_energy_meV": [272, 0, -263], "the_same_at_the_conduction_band_meV": [410, 0, -401], "mean_distance_from_Ga_to_its_4_nearest_N_Å": [1.903, 1.911, 1.919], "mean_distance_from_N_to_its_1_nearest_N_Å": [1.256, 1.258, 1.259]}, "(+3/+2)_above_the_valence_band_eV": [0.177, 0.222, 0.266], "(+2/+1)_above_the_valence_band_eV": [0.646, 0.662, 0.682]}, "biaxial_strain_on_(0 0 1)": {"strain_%": [-2.0, -1.0, 0.0, 1.0, 2.0], "stress_GPa": [-10.51, -5.05, 0.0, 4.65, 8.92], "volume_change_per_unit_strain": 1.42, "band_gap_eV": [6.014, 5.84, 5.623, 5.405, 5.189], "rise_of_the_valence_top_beyond_its_mean_slope_meV": [28, -2, 0, -4, -15], "charge_+3": {"change_in_formation_energy_meV": [158, 41, 0, -81, -201], "the_same_at_the_conduction_band_meV": [1332, 693, 0, -733, -1502], "mean_distance_from_Ga_to_its_3_nearest_N_Å": [1.844, 1.85, 1.856, 1.862, 1.868], "mean_distance_from_N_to_its_1_nearest_N_Å": [1.104, 1.103, 1.102, 1.1, 1.099]}, "charge_+2": {"change_in_formation_energy_meV": [101, 26, 0, -55, -137], "the_same_at_the_conduction_band_meV": [884, 461, 0, -490, -1004], "mean_distance_from_Ga_to_its_3_nearest_N_Å": [1.851, 1.857, 1.862, 1.868, 1.874], "mean_distance_from_N_to_its_1_nearest_N_Å": [1.171, 1.172, 1.173, 1.174, 1.174]}, "charge_+1": {"change_in_formation_energy_meV": [338, 156, 0, -164, -335], "the_same_at_the_conduction_band_meV": [729, 373, 0, -382, -769], "mean_distance_from_Ga_to_its_4_nearest_N_Å": [1.902, 1.906, 1.911, 1.916, 1.922], "mean_distance_from_N_to_its_1_nearest_N_Å": [1.256, 1.257, 1.258, 1.259, 1.26]}, "(+3/+2)_above_the_valence_band_eV": [0.166, 0.208, 0.222, 0.248, 0.286], "(+2/+1)_above_the_valence_band_eV": [0.899, 0.792, 0.662, 0.553, 0.464]}, "uniaxial_stress_along_[1 0 0]_unless_another_is_named": {"strain_%": [-1.0, 0.0, 1.0], "stress_GPa": [-3.53, 0.0, 3.35], "volume_change_per_unit_strain": 0.51, "band_gap_eV": [5.698, 5.623, 5.544], "charge_+3": {"direction": ["[1 1 0]", null, "[0 1 0]"], "change_in_formation_energy_meV": [9, 0, -35], "the_same_at_the_conduction_band_meV": [235, 0, -271], "mean_distance_from_Ga_to_its_3_nearest_N_Å": [1.855, 1.856, 1.86], "mean_distance_from_N_to_its_1_nearest_N_Å": [1.102, 1.102, 1.101]}, "charge_+2": {"direction": ["[1 1 0]", null, "[0 1 0]"], "change_in_formation_energy_meV": [2, 0, -27], "the_same_at_the_conduction_band_meV": [152, 0, -184], "mean_distance_from_Ga_to_its_3_nearest_N_Å": [1.859, 1.862, 1.864], "mean_distance_from_N_to_its_1_nearest_N_Å": [1.172, 1.173, 1.173]}, "charge_+1": {"direction": ["[1 1 0]", null, "[1 0 0]"], "change_in_formation_energy_meV": [14, 0, -79], "the_same_at_the_conduction_band_meV": [90, 0, -157], "mean_distance_from_Ga_to_its_4_nearest_N_Å": [1.908, 1.911, 1.912], "mean_distance_from_N_to_its_1_nearest_N_Å": [1.257, 1.258, 1.258]}, "(+3/+2)_above_the_valence_band_eV": [0.215, 0.222, 0.23], "(+2/+1)_above_the_valence_band_eV": [0.675, 0.662, 0.61]}}, "run_times": ["HSE06 relaxation and search for lower states of the perfect supercell, in the DFT code (300 atoms): 30 s on one H100.", "HSE06 relaxation and search for lower states, in the DFT code, 3 runs (301 atoms): 32 to 36 s each on one H100.", "HSE06 relaxations and searches for lower states under strain of the perfect supercell, in the DFT code, 5 runs (300 atoms): 50 to 97 s each on one H200.", "HSE06 relaxations and searches for lower states under strain, in the DFT code, 3 runs (301 atoms): 184 to 304 s each on one H100.", "DD-r²SCAN relaxation and search for lower states of the perfect supercell, in the DFT code (300 atoms): 43 s on one H200.", "DD-r²SCAN relaxation and search for lower states, in the DFT code, 3 runs (301 atoms): 43 to 53 s each on one H100.", "r²SCAN relaxation and search for lower states of the perfect supercell, in the DFT code (300 atoms): 66 s on 16 vCPUs (AMD EPYC).", "r²SCAN relaxation and search for lower states, in the DFT code, 3 runs (301 atoms): 194 to 314 s each on 16 vCPUs (AMD EPYC 9755)."]}